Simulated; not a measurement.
{"property": "ideal tensile strength", "host": "Mo3Al", "host_structure": "Cr3Si-type", "load": "tension along [1 0 0]", "series": ["Ideal strengths of Cr3Si-type Mo3Al", "The ideal strength of Cr3Si-type crystals in tension along [1 0 0]"], "definition": "The crystal is stretched along [1 0 0], which is z, with its atoms and the other five stresses relaxed. The x axis is along [0 1 0]. The ideal strength is the first peak of the true stress against the engineering strain, along a path that keeps the cell's periodicity and the symmetry that the load leaves. It is an upper bound for a crystal with no defects, and real ones usually fail far below it.", "method": "r²SCAN, PBEsol and RPBE each relaxed the crystal and followed its own path, in VASP 6.6.1 (a patched build), in a cell of 8 atoms with 686 k-points and Methfessel–Paxton smearing of 0.2 eV. All values are from plane waves to 600 eV and the PAW datasets Mo_sv_GW and Al. Stresses were corrected for the basis's Pulay stress. An optimiser of ours relaxed whatever the load's symmetry leaves free, until what was left should change the stress by about 1% or 0.02 GPa, though a point, even the peak, can be some 6% high where the crystal is about to give way. The highest point was then nudged, within that symmetry, and relaxed again more tightly. A fall of under 2% or 0.12 GPa isn't counted as a peak. The peak is the highest calculated point, so its strain can be off by half a step, and its stress can be about 2% low. The runs had no spin, and at the highest stress a start from parallel moments found no lower state. r²SCAN's path was tested near its highest stress, and further back if it was unstable there. The test took the phonons by finite displacements (Phonopy), at the 4 wavevectors of a supercell of 32 atoms with 108 k-points, and long waves in every direction from the elastic constants under that stress. It misses instabilities at other wavevectors, and any that has healed by that strain. Wavevectors are in the conventional cell's reciprocal vectors. There is no spin–orbit coupling, zero-point motion or temperature.", "known_errors": "On the cases calculated so far, the main method missed its check against published measurements, most of them taken from abstracts or at second hand: the limit in tension should be at least the strength of the best whiskers, nanowires and sheets, and was 2.4 times that at the median of 31 axes. But it was over 10% below in 5, mostly fcc metals along [1 1 0], whose measurements are themselves doubtful. Over all, the order was right in 84% of the pairs whose measurements differ by over 30%. In a sample of cases, a finer k-mesh with less smearing moved most peaks by under 1%, but several metals' by up to 7%. Where a curve pauses, the mesh can also decide whether that pause counts as the first peak, and so change the value severalfold. Single points in a second code, our DFT code, on the same structures gave most peak stresses within 2%, and all over 1 GPa within 6%. A metal's first slope is less certain than its peak. ", "peak_stress_GPa": {"r2SCAN": 41.0, "PBEsol": 41.6, "RPBE": 36.6}, "agreement": "The methods span 5 GPa, or 13% of their mean size.", "strain_at_the_peak_percent": {"r2SCAN": 27.5, "PBEsol": 27.5, "RPBE": 27.5}, "how_the_path_ends": {"r2SCAN, PBEsol and RPBE": "The stress passes through a smooth peak."}, "earlier_instability": "In r²SCAN the path becomes unstable at about 18.5% strain and 38.8 GPa, which is 95% of its highest stress, by a soft phonon at q = (0.5, 0, 0.5). Beyond that the crystal would leave this path. It may fail there, or turn into a less symmetric form that carries more, which wasn't followed.", "peak_stress_over_modulus_under_this_load_r2SCAN": 0.104, "unstrained_crystal": {"space_group": "Pm-3n (223)", "conventional_cell_to_which_the_indices_refer": {"r2SCAN": {"a_ang": 4.946}, "PBEsol": {"a_ang": 4.921}, "RPBE": {"a_ang": 4.991}}, "modulus_under_this_load_from_the_elastic_constants_r2SCAN_GPa": 392, "the_same_from_a_parabola_through_the_path's_first_three_points_r2SCAN_GPa": 391, "structure_r2SCAN": {"cell_ang": [[0.0, 0.0, 4.946], [4.946, 0.0, 0.0], [0.0, 4.946, 0.0]], "atoms_ang": ["Mo 0.000 2.473 1.236", "Mo 0.000 2.473 3.709", "Mo 1.236 0.000 2.473", "Mo 3.709 0.000 2.473", "Mo 2.473 1.236 0.000", "Mo 2.473 3.709 0.000", "Al 0.000 0.000 0.000", "Al 2.473 2.473 2.473"]}}, "path_r2SCAN": {"columns": ["strain_percent", "stress_GPa", "energy_meV_per_atom", "volume_change_percent", "strain_along_x_percent", "strain_along_y_percent", "the_Mo–Mo_bond_that_stretches_most_ang"], "rows": ["0.0 | 0.0 | 0.0 | 0.0 | 0.0 | 0.0 | 2.473", "1.0 | 3.79 | 1.8 | 0.6 | -0.2 | -0.2 | 2.497", "2.5 | 9.05 | 10.8 | 1.4 | -0.5 | -0.5 | 2.535", "5.0 | 16.8 | 41.0 | 2.9 | -1.0 | -1.0 | 2.596", "7.5 | 23.4 | 87.4 | 4.5 | -1.4 | -1.4 | 2.658", "10.0 | 28.7 | 147.0 | 6.1 | -1.8 | -1.8 | 2.72", "12.5 | 32.9 | 217.1 | 7.7 | -2.2 | -2.2 | 2.782", "15.0 | 36.1 | 294.9 | 9.3 | -2.5 | -2.5 | 2.844", "17.5 | 38.3 | 378.1 | 10.9 | -2.9 | -2.9 | 2.906", "20.0 | 39.6 | 464.7 | 12.4 | -3.2 | -3.2 | 2.967", "22.5 | 40.4 | 552.9 | 14.0 | -3.6 | -3.6 | 3.029", "25.0 | 40.8 | 641.8 | 15.5 | -3.9 | -3.9 | 3.091", "27.5 | 41.0 | 730.8 | 17.2 | -4.1 | -4.1 | 3.153", "30.0 | 40.7 | 819.2 | 18.8 | -4.4 | -4.4 | 3.215", "32.5 | 40.2 | 906.3 | 20.4 | -4.7 | -4.7 | 3.276", "35.0 | 39.4 | 991.6 | 22.1 | -4.9 | -4.9 | 3.338"]}, "tests_of_stability_r2SCAN": {"columns": ["strain_percent", "lowest_phonon", "stiffness_of_the_softest_long_wave_GPa"], "rows": ["12.5 | 2.68 THz at Γ | 63.7", "17.5 | 1.23 THz at q = (0.5, 0, 0.5) | 45.1", "20.0 | 1.56i THz at q = (0.5, 0, 0.5) | 28.2"]}, "path_PBEsol_strain_percent_and_stress_GPa": "0.0 0.0; 1.0 3.88; 2.5 9.22; 5.0 17.0; 7.5 23.6; 10.0 29.0; 12.5 33.2; 15.0 36.4; 17.5 38.6; 20.0 40.1; 22.5 40.9; 25.0 41.4; 27.5 41.6; 30.0 41.5; 32.5 41.0; 35.0 40.2", "path_RPBE_strain_percent_and_stress_GPa": "0.0 0.0; 1.0 3.47; 2.5 8.26; 5.0 15.3; 7.5 21.1; 10.0 25.9; 12.5 29.7; 15.0 32.4; 17.5 34.4; 20.0 35.6; 22.5 36.2; 25.0 36.6; 27.5 36.6; 30.0 36.4; 32.5 35.9", "at_the_highest_stress_r2SCAN": {"space_group": "P4_2/mmc (131)", "stresses_xx_yy_zz_yz_xz_xy_GPa_tension_positive": [0.0, 0.0, 41.0, 0.0, 0.0, 0.0], "bonds_in_the_cell_with_their_lengths_unstrained_and_here_ang": ["2 Mo–Mo: 2.47 to 3.15", "8 Mo–Al: 2.76 to 3.36", "8 Mo–Al: 2.76 to 2.85", "2 Mo–Mo: 2.47 to 2.43", "8 Mo–Al: 2.76 to 2.66", "2 Mo–Mo: 2.47 to 2.31"], "structure": {"cell_ang": [[0.0, 0.0, 6.306], [4.741, 0.0, 0.0], [0.0, 4.741, 0.0]], "atoms_ang": ["Mo 0.000 2.370 1.576", "Mo 0.000 2.370 4.729", "Mo 1.154 0.000 3.153", "Mo 3.587 0.000 3.153", "Mo 2.370 1.216 0.000", "Mo 2.370 3.524 0.000", "Al 0.000 0.000 0.000", "Al 2.370 2.370 3.153"]}}, "run_times": ["r²SCAN relaxation of the crystal, in VASP (8 atoms): 338 s on 32 vCPUs (Intel Xeon).", "r²SCAN relaxations along the path, in VASP, 2 runs (8 atoms): 270 to 1,235 s each on 32 vCPUs (AMD EPYC).", "r²SCAN single point at the peak, and a trial of moments, in VASP (8 atoms): 340 s on 32 vCPUs (Intel Xeon).", "r²SCAN phonons and stiffness of the unstrained crystal, in VASP (32 atoms): 2,117 s on 32 vCPUs (Intel Xeon).", "r²SCAN phonons and stiffness of the strained crystal, in VASP, 3 runs (32 atoms): 7,522 to 7,866 s each on 32 vCPUs (AMD EPYC, Intel Xeon).", "PBEsol relaxation of the crystal, in VASP (8 atoms): 53 s on 32 vCPUs (AMD EPYC).", "PBEsol relaxations along the path, in VASP (8 atoms): 702 s on 32 vCPUs (AMD EPYC).", "RPBE relaxation of the crystal, in VASP (8 atoms): 47 s on 32 vCPUs (AMD EPYC).", "RPBE relaxations along the path, in VASP (8 atoms): 759 s on 32 vCPUs (AMD EPYC)."]}